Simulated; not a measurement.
{"material": "P6₃/mmc Nb₂AlC(0001) on P-1 HfZrO₄(001) [baddeleyite (001)]", "family": "metals on semiconductors and insulators", "design": {"substrate": "HfZrO4", "film": "Nb2AlC", "fit": 1}, "method": "One abrupt interface between two stoichiometric slabs in vacuum, at 0 K, with the film strained to the substrate. Indices are on the axes of each space group's standard setting. Each crystal was relaxed beforehand in r²SCAN+rVV10 in VASP. The learned potential PET-MAD ranked its faces and endings, and with D3 chose the arrangement, and but for magnetic metals and some other magnets set the film's thinning and inner displacements and each slab's far face, which DFT holds as they are. r²SCAN+rVV10 in our DFT code (PAW, 480 eV, dipole correction) relaxed up to 6 Å on each side of the interface, and the same atoms of each slab alone, for up to three pairs of endings. The values are those of the pair with the highest work of separation less the cost of its two cuts, which is the potential's less what the bare slabs gain in DFT. Band edges are those of the unstrained bulk crystals in HSE06, plus any spin–orbit shift from r²SCAN in VASP, lined up by the atoms' potentials in each slab's middle, and followed to the interface along any field there.", "check_against_measurements": {"summary": "The barriers were compared with published measurements on 249 pairs, whatever face was measured and with a pair's two barriers related by its measured gap, and were 0.45 eV off for electrons and 0.53 for holes (root mean square), with the largest misses on wide gaps. Their differences between two substrates under one metal beat predicting none, though for electrons only narrowly without the gaps of over 5 eV, but those between two metals on one substrate didn't: they were 0.44 eV off against 0.38, though 70% of those measured at 0.2 eV or more had the right sign. The works were compared with those of 62 pairs, mostly from liquid drops on ceramics or glass and then raised by 28% (the median by which the solid metals' calculated surface energies exceed their liquids' measured surface tensions), and were 0.76 J/m² too high on average, most of all on nitrides, SiC and diamond, and their differences were worse than predicting none (1.04 against 0.54 J/m²). The dipole is unchecked. Where two metals' barriers were calculated to differ by 0.65 eV or more, the measured difference was typically a third of that, so a ranking of metals is the calculation's, and may not hold in real contacts. The 25 electron barriers that were calculated at 0.6 eV or less, with 1.5 eV or more for holes, were 0.5 eV too low on average. About a fifth of the library was added after this comparison: most of its magnets, ordered alloys and semimetals, every crystal of over 24 atoms, and those with Pr, Nd or a noble gas. Eleven electron barriers with those metals, seven of them Cr's, were then 0.77 eV off, or 0.43 without Cr on BN, which was 2.2 eV too low. Three more were stopped unfinished.", "properties": {"electron barrier": {"bar": "missed, with an error in a change of substrate of 0.63 eV, against a bar of 0.40 and 1.31 for predicting no change", "least_change_taken_as_resolved": "0.65 eV"}, "hole barrier": {"bar": "missed, with an error in a change of substrate of 0.80 eV, against a bar of 0.40 and 1.71 for predicting no change", "least_change_taken_as_resolved": "0.8 eV"}}, "failed": {"a barrier's change between two metals on one substrate": "an error of 0.44 eV, against a bar of 0.40 and 0.38 for predicting no change", "work of separation": "an error in a change of 1.04 J/m², against a bar of 0.45 and 0.54 for predicting no change"}}, "known_limit": "Against measurements of liquid metals on crystals with a gap, this method's works of separation did worse than predicting no change. They are those of ideal, clean faces, and can be many times the measured ones, above all on diamond, SiC and nitrides.", "warnings": ["HfZrO₄ is a small ordered cell, which stands for a crystal whose mixed atoms are usually disordered. Its gap and band edges may differ from a random one's by a few tenths of an eV.", "Nothing tests how far the two crystals would react in time, or whether this interface could be grown. Other faces, endings or oxygen contents can give very different values."], "caution": "Some of these results are doubtful; see the notes after them.", "substrate": {"formula": "HfZrO4", "space_group": "P-1", "lattice_lengths_A": [5.118, 5.194, 5.295], "face": "(001)", "cells_in_the_ending": 1, "outer_planes_before_relaxing": "O, ZrO at 0.8 Å, HfO at 1.6 Å, O₂ at 2.5 Å (the cut goes through a plane of O₂, and leaves it partly filled, with O)", "on_the_relaxed_bare_face": "each element's outermost atom lies at a depth of 0.0 Å for O, 0.9 Å for Zr and 1.2 Å for Hf", "hse06_gap_eV": 5.37, "r2scan_rvv10_gap_without_spin_orbit_coupling_eV": 4.29, "spin_orbit_coupling_included": true, "bare_ionisation_energy_eV": 8.3, "bare_electron_affinity_eV": 2.93}, "film": {"formula": "Nb2AlC", "space_group": "P6_3/mmc", "lattice_lengths_A": [3.097, 3.097, 13.922], "face": "(0001)", "cells_in_the_ending": 1, "outer_planes_before_relaxing": "Nb, C at 1.3 Å, Nb at 2.5 Å", "on_the_relaxed_bare_face": "each element's outermost atom lies at a depth of 0.0 Å for Nb, 1.2 Å for C and 4.8 Å for Al", "note": "The lattice lengths are the unstrained crystal's, and the bare levels the strained film's.", "bare_work_function_eV": 4.9}, "fit": "10 cells of Nb₂AlC(0001) on 3 of HfZrO₄(001), with [1-100] along [010], in 79.7 Å² and 224 atoms; the film is strained by −0.8% and −3.2% in the plane and +1.6% along its normal", "values": {"electron_barrier_eV": 1.16, "hole_barrier_eV": 4.21, "work_of_separation_J_per_m2": 2.74, "shortest_distance_across_A": 2.0, "interface_dipole_eV": 0.81}, "standard_errors": {"work_of_separation_J_per_m2": 0.02, "electron_barrier_eV": 0.03, "hole_barrier_eV": 0.03, "shortest_distance_across_A": 0.01}, "definitions": {"electron_barrier_eV": "The substrate's conduction edge less the Fermi level.", "hole_barrier_eV": "The Fermi level less the substrate's valence edge.", "work_of_separation_J_per_m2": "The energy to part the interface into two relaxed slabs, with the film still strained.", "shortest_distance_across_A": "The shortest distance between an atom of the substrate and one of the film.", "interface_dipole_eV": "How far joining raises the film's levels against the substrate's, from where a common vacuum level puts them.", "standard_errors": "Rough allowances for tied endings, a field in a slab, charge in r²SCAN's bands or a semimetal's gap on the k-mesh. They aren't statistical, and leave out the method's own error."}, "search": ["the learned potential PET-MAD, with D3's dispersion, relaxed 64 placings of 4 pairs of endings, and has a work of separation of 3.14 J/m² for this one", "HfZrO₄ ends, before relaxing and in one cell of its face, in O, ZrO at 0.8 Å, HfO at 1.6 Å, O₂ at 2.5 Å (the cut goes through a plane of O₂, and leaves it partly filled, with O)", "Nb₂AlC ends, before relaxing and in one cell of its face, in Nb, C at 1.3 Å, Nb at 2.5 Å", "HfZrO₄'s indices are on its ordered cell's axes, and its (001) is the (001) face of its parent baddeleyite"], "other_endings": ["in the same DFT with HfZrO₄ ending in O, HfO at 0.8 Å, ZrO at 1.5 Å, O₂ at 2.5 Å (the cut goes through a plane of O₂, and leaves it partly filled, with O), which ranks 0.02 J/m² behind: electron barrier 1.11 eV, hole barrier 4.26 eV, dipole +0.81 eV and work of separation 2.77 J/m², with a bare ionisation energy of 8.36 eV for HfZrO₄ and Nb–O nearest across (its joined cell's furthest atom, of O, moved 0.87 Å)", "in the same DFT with Nb₂AlC ending in Al, Nb at 2.2 Å, which ranks 0.67 J/m² behind: electron barrier 0.90 eV, hole barrier 4.47 eV, dipole +0.40 eV and work of separation 2.11 J/m², with a bare work function of 4.23 eV for Nb₂AlC and Al–O nearest across (its joined cell's furthest atom, of O, moved 1.75 Å; less sure, for a rearranged joined cell)", "another pair of endings ties with the first, in this ranking or in the potential's alone, so its values could have come first"], "bonding": "shortest distance across 2.00 Å (Nb–O, the film's atom first); contacts within 1.17 times their covalent radii and 0.7 Å of both atoms' shortest: Nb–O 15.0 per nm² at 2.00–2.47 Å, Nb–Zr 2.5 per nm² at 2.90–3.01 Å", "structure": {"cell_A": [[0.012, 5.194, 0.0], [-15.355, 0.0, 0.0], [0.0, 0.0, 48.0]], "symbols": "O O Zr Hf O O O O Hf Zr O O O O Zr Hf O O O O Hf Zr O O O O Zr Hf O O O O Hf Zr O O O O Zr Hf O O O O Hf Zr O O O O Zr Hf O O O O Hf Zr O O O O Zr Hf O O O O Hf Zr O O O O Zr Hf O O O O Hf Zr O O O O Zr Hf O O O O Hf Zr O O O O Zr Hf O O O O Hf Zr O O O O Zr Hf O O O O Hf Zr O O O O Zr Hf O O O O Hf Zr O O O O Zr Hf O O O O Hf Zr O O Al Nb C Nb Al Nb C Nb Al Nb C Nb Al Nb C Nb Al Nb C Nb Al Nb C Nb Al Nb C Nb Al Nb C Nb Al Nb C Nb Al Nb C Nb Al Nb C Nb Al Nb C Nb Al Nb C Nb Al Nb C Nb Al Nb C Nb Al Nb C Nb Al Nb C Nb Al Nb C Nb Al Nb C Nb Al Nb C Nb", "substrate_atoms": 144, "positions_from_the_learned_potential_A": [[-7.43, 3.72, 7.01], [-5.13, 1.07, 7.36], [-8.67, 5.01, 7.91], [-6.3, 2.48, 8.19], [-9.88, 3.68, 8.67], [-7.87, 1.36, 9.08], [-7.49, 4.0, 9.58], [-5.55, 1.72, 10.12], [-8.97, 2.86, 10.5], [-6.73, 0.26, 10.88], [-10.17, 4.31, 11.24], [-8.32, 1.36, 11.84], [-7.84, 3.86, 12.15], [-6.02, 0.89, 12.83], [-9.4, 5.0, 13.11], [-7.19, 2.41, 13.53], [-5.46, 3.48, 13.81], [-8.75, 1.3, 14.52], [-8.26, 3.94, 14.73], [-6.43, 1.76, 15.43], [-9.82, 2.83, 15.71], [-7.61, 0.24, 16.14], [-5.87, 4.34, 16.42], [-9.19, 1.37, 17.13], [-8.68, 3.86, 17.34], [-6.88, 0.88, 18.06], [-5.14, 4.99, 18.33], [-8.05, 2.4, 18.76], [-6.32, 3.47, 19.04], [-9.62, 1.28, 19.74], [-9.12, 3.93, 19.96], [-7.29, 1.75, 20.66], [-5.57, 2.82, 20.94], [-8.47, 0.23, 21.36], [-6.73, 4.33, 21.64], [-10.05, 1.34, 22.35], [-9.53, 3.84, 22.59], [-7.68, 0.95, 23.22], [-6.02, 4.98, 23.56], [-8.92, 2.37, 23.97], [-7.29, 3.58, 24.49], [-5.32, 1.28, 24.95], [-9.95, 3.9, 25.21], [-7.96, 1.43, 25.78], [-6.4, 2.71, 26.18], [-9.36, 0.23, 26.5], [-7.64, 3.71, 27.59], [-5.87, 1.13, 27.6], [-2.31, 3.72, 7.01], [-0.01, 1.07, 7.36], [-3.55, 5.01, 7.91], [-1.18, 2.48, 8.19], [-4.76, 3.68, 8.67], [-2.76, 1.36, 9.08], [-2.37, 4.0, 9.58], [-0.43, 1.72, 10.12], [-3.85, 2.86, 10.5], [-1.61, 0.26, 10.88], [-5.05, 4.31, 11.24], [-3.2, 1.36, 11.84], [-2.72, 3.86, 12.15], [-0.9, 0.89, 12.83], [-4.28, 5.0, 13.11], [-2.07, 2.41, 13.53], [-0.34, 3.48, 13.81], [-3.63, 1.3, 14.52], [-3.14, 3.94, 14.73], [-1.31, 1.76, 15.43], [-4.7, 2.83, 15.71], [-2.49, 0.24, 16.14], [-0.75, 4.34, 16.42], [-4.07, 1.37, 17.13], [-3.56, 3.86, 17.34], [-1.76, 0.88, 18.06], [-0.02, 4.99, 18.33], [-2.93, 2.4, 18.76], [-1.21, 3.47, 19.04], [-4.5, 1.28, 19.74], [-4.0, 3.93, 19.96], [-2.18, 1.75, 20.66], [-0.45, 2.82, 20.94], [-3.36, 0.23, 21.36], [-1.62, 4.33, 21.64], [-4.92, 1.35, 22.37], [-4.43, 3.87, 22.62], [-2.59, 0.91, 23.28], [-0.89, 4.99, 23.58], [-3.76, 2.39, 23.97], [-2.08, 3.52, 24.37], [-0.21, 1.24, 24.99], [-4.89, 3.87, 25.25], [-2.97, 1.72, 25.87], [-1.3, 2.79, 26.25], [-4.14, 0.18, 26.5], [-2.47, 4.34, 26.93], [-0.01, 1.1, 27.71], [-12.54, 3.72, 7.01], [-10.25, 1.07, 7.36], [-13.79, 5.01, 7.91], [-11.42, 2.48, 8.19], [-15.0, 3.68, 8.67], [-12.99, 1.36, 9.08], [-12.6, 4.0, 9.58], [-10.67, 1.72, 10.12], [-14.09, 2.86, 10.5], [-11.85, 0.26, 10.88], [-15.29, 4.31, 11.24], [-13.44, 1.36, 11.84], [-12.96, 3.86, 12.15], [-11.14, 0.89, 12.83], [-14.52, 5.0, 13.11], [-12.31, 2.41, 13.53], [-10.58, 3.48, 13.81], [-13.87, 1.3, 14.52], [-13.38, 3.94, 14.73], [-11.55, 1.76, 15.43], [-14.94, 2.83, 15.71], [-12.73, 0.24, 16.14], [-10.99, 4.34, 16.42], [-14.31, 1.37, 17.13], [-13.8, 3.86, 17.34], [-12.0, 0.88, 18.06], [-10.26, 4.99, 18.33], [-13.17, 2.4, 18.76], [-11.44, 3.47, 19.04], [-14.73, 1.28, 19.74], [-14.24, 3.93, 19.96], [-12.41, 1.75, 20.66], [-10.68, 2.82, 20.94], [-13.59, 0.23, 21.36], [-11.85, 4.33, 21.64], [-15.17, 1.34, 22.37], [-14.67, 3.85, 22.61], [-12.87, 0.88, 23.33], [-11.13, 4.97, 23.53], [-14.09, 2.37, 23.97], [-12.37, 3.51, 24.29], [-10.49, 1.28, 24.87], [-15.08, 3.86, 25.27], [-13.3, 1.84, 25.98], [-11.59, 2.81, 26.13], [-14.1, 0.02, 26.46], [-12.09, 4.65, 26.84], [-10.18, 1.92, 27.21], [-13.64, 0.15, 40.99], [-15.17, 4.49, 38.74], [-13.64, 3.63, 37.48], [-13.64, 0.18, 36.2], [-15.17, 4.51, 33.94], [-13.62, 0.18, 31.66], [-13.64, 3.65, 30.36], [-15.19, 4.54, 29.15], [-1.36, 0.15, 40.99], [-2.89, 4.49, 38.74], [-1.35, 3.63, 37.48], [-1.36, 0.18, 36.2], [-2.88, 4.51, 33.94], [-1.38, 0.17, 31.69], [-1.35, 3.62, 30.43], [-2.85, 4.42, 29.05], [-15.17, 2.75, 40.99], [-1.36, 1.89, 38.74], [-15.18, 1.04, 37.48], [-15.17, 2.77, 36.2], [-1.35, 1.91, 33.94], [-15.17, 2.78, 31.7], [-15.14, 1.05, 30.45], [-1.33, 1.86, 29.23], [-4.43, 0.15, 40.99], [-5.96, 4.49, 38.74], [-4.42, 3.63, 37.48], [-4.43, 0.18, 36.2], [-5.95, 4.51, 33.94], [-4.42, 0.16, 31.66], [-4.44, 3.64, 30.34], [-5.98, 4.51, 29.02], [-2.89, 2.75, 40.99], [-4.43, 1.89, 38.74], [-2.89, 1.04, 37.48], [-2.89, 2.77, 36.2], [-4.43, 1.91, 33.94], [-2.9, 2.77, 31.67], [-2.91, 1.01, 30.38], [-4.48, 1.87, 29.16], [-7.5, 0.15, 40.99], [-9.03, 4.49, 38.74], [-7.49, 3.63, 37.48], [-7.5, 0.18, 36.2], [-9.03, 4.51, 33.94], [-7.48, 0.17, 31.7], [-7.43, 3.61, 30.43], [-8.96, 4.47, 29.24], [-5.96, 2.75, 40.99], [-7.5, 1.89, 38.74], [-5.96, 1.04, 37.48], [-5.96, 2.77, 36.2], [-7.5, 1.91, 33.94], [-5.94, 2.77, 31.69], [-5.98, 1.03, 30.39], [-7.47, 1.92, 29.12], [-10.57, 0.15, 40.99], [-12.1, 4.49, 38.74], [-10.56, 3.63, 37.48], [-10.57, 0.18, 36.2], [-12.1, 4.51, 33.94], [-10.59, 0.18, 31.67], [-10.57, 3.66, 30.39], [-12.13, 4.5, 29.0], [-9.03, 2.75, 40.99], [-10.57, 1.89, 38.74], [-9.04, 1.04, 37.48], [-9.03, 2.77, 36.2], [-10.57, 1.91, 33.94], [-9.03, 2.77, 31.7], [-9.0, 1.04, 30.42], [-10.55, 1.89, 29.17], [-12.1, 2.75, 40.99], [-13.64, 1.89, 38.74], [-12.11, 1.04, 37.48], [-12.1, 2.77, 36.2], [-13.64, 1.91, 33.94], [-12.11, 2.79, 31.64], [-12.14, 1.04, 30.35], [-13.7, 1.94, 29.08]], "relaxed_positions_A": [[-7.43, 3.72, 7.01], [-5.13, 1.07, 7.36], [-8.67, 5.01, 7.91], [-6.3, 2.48, 8.19], [-9.88, 3.68, 8.67], [-7.87, 1.36, 9.08], [-7.49, 4.0, 9.58], [-5.55, 1.72, 10.12], [-8.97, 2.86, 10.5], [-6.73, 0.26, 10.88], [-10.17, 4.31, 11.24], [-8.32, 1.36, 11.84], [-7.84, 3.86, 12.15], [-6.02, 0.89, 12.83], [-9.4, 5.0, 13.11], [-7.19, 2.41, 13.53], [-5.46, 3.48, 13.81], [-8.75, 1.3, 14.52], [-8.26, 3.94, 14.73], [-6.43, 1.76, 15.43], [-9.82, 2.83, 15.71], [-7.61, 0.24, 16.14], [-5.87, 4.34, 16.42], [-9.19, 1.37, 17.13], [-8.68, 3.86, 17.34], [-6.88, 0.88, 18.06], [-5.14, 4.99, 18.33], [-8.05, 2.4, 18.76], [-6.32, 3.47, 19.04], [-9.62, 1.28, 19.74], [-9.12, 3.93, 19.96], [-7.29, 1.75, 20.66], [-5.57, 2.82, 20.94], [-8.47, 0.23, 21.36], [-6.73, 4.33, 21.64], [-10.03, 1.36, 22.31], [-9.53, 3.86, 22.59], [-7.66, 0.96, 23.22], [-6.0, 4.99, 23.58], [-8.89, 2.38, 23.97], [-7.28, 3.65, 24.5], [-5.31, 1.28, 24.94], [-9.95, 3.84, 25.24], [-7.99, 1.55, 25.8], [-6.36, 2.72, 26.2], [-9.23, 0.16, 26.48], [-7.58, 3.77, 27.55], [-5.87, 1.13, 27.59], [-2.31, 3.72, 7.01], [-0.01, 1.07, 7.36], [-3.55, 5.01, 7.91], [-1.18, 2.48, 8.19], [-4.76, 3.68, 8.67], [-2.76, 1.36, 9.08], [-2.37, 4.0, 9.58], [-0.43, 1.72, 10.12], [-3.85, 2.86, 10.5], [-1.61, 0.26, 10.88], [-5.05, 4.31, 11.24], [-3.2, 1.36, 11.84], [-2.72, 3.86, 12.15], [-0.9, 0.89, 12.83], [-4.28, 5.0, 13.11], [-2.07, 2.41, 13.53], [-0.34, 3.48, 13.81], [-3.63, 1.3, 14.52], [-3.14, 3.94, 14.73], [-1.31, 1.76, 15.43], [-4.7, 2.83, 15.71], [-2.49, 0.24, 16.14], [-0.75, 4.34, 16.42], [-4.07, 1.37, 17.13], [-3.56, 3.86, 17.34], [-1.76, 0.88, 18.06], [-0.02, 4.99, 18.33], [-2.93, 2.4, 18.76], [-1.21, 3.47, 19.04], [-4.5, 1.28, 19.74], [-4.0, 3.93, 19.96], [-2.18, 1.75, 20.66], [-0.45, 2.82, 20.94], [-3.36, 0.23, 21.36], [-1.62, 4.33, 21.64], [-4.92, 1.37, 22.34], [-4.43, 3.87, 22.6], [-2.6, 0.9, 23.25], [-0.89, 4.97, 23.59], [-3.74, 2.4, 23.98], [-2.08, 3.53, 24.34], [-0.21, 1.22, 24.96], [-4.87, 3.87, 25.24], [-2.95, 1.7, 25.84], [-1.28, 2.73, 26.31], [-4.08, 0.16, 26.51], [-2.43, 4.31, 26.94], [-0.14, 1.16, 27.67], [-12.54, 3.72, 7.01], [-10.25, 1.07, 7.36], [-13.79, 5.01, 7.91], [-11.42, 2.48, 8.19], [-15.0, 3.68, 8.67], [-12.99, 1.36, 9.08], [-12.6, 4.0, 9.58], [-10.67, 1.72, 10.12], [-14.09, 2.86, 10.5], [-11.85, 0.26, 10.88], [-15.29, 4.31, 11.24], [-13.44, 1.36, 11.84], [-12.96, 3.86, 12.15], [-11.14, 0.89, 12.83], [-14.52, 5.0, 13.11], [-12.31, 2.41, 13.53], [-10.58, 3.48, 13.81], [-13.87, 1.3, 14.52], [-13.38, 3.94, 14.73], [-11.55, 1.76, 15.43], [-14.94, 2.83, 15.71], [-12.73, 0.24, 16.14], [-10.99, 4.34, 16.42], [-14.31, 1.37, 17.13], [-13.8, 3.86, 17.34], [-12.0, 0.88, 18.06], [-10.26, 4.99, 18.33], [-13.17, 2.4, 18.76], [-11.44, 3.47, 19.04], [-14.73, 1.28, 19.74], [-14.24, 3.93, 19.96], [-12.41, 1.75, 20.66], [-10.68, 2.82, 20.94], [-13.59, 0.23, 21.36], [-11.85, 4.33, 21.64], [-15.16, 1.36, 22.34], [-14.67, 3.86, 22.6], [-12.86, 0.87, 23.3], [-11.13, 4.96, 23.56], [-14.06, 2.38, 23.99], [-12.34, 3.5, 24.27], [-10.4, 1.25, 24.82], [-15.11, 3.82, 25.27], [-13.27, 1.81, 25.94], [-11.54, 2.78, 26.17], [-14.18, 0.05, 26.45], [-12.32, 4.52, 26.84], [-10.66, 1.34, 27.22], [-13.65, 0.16, 40.99], [-15.18, 4.5, 38.74], [-13.64, 3.64, 37.48], [-13.65, 0.18, 36.2], [-15.18, 4.52, 33.94], [-13.63, 0.17, 31.64], [-13.66, 3.66, 30.34], [-15.26, 4.54, 29.16], [-1.37, 0.16, 40.99], [-2.9, 4.5, 38.74], [-1.36, 3.64, 37.48], [-1.37, 0.18, 36.2], [-2.89, 4.52, 33.94], [-1.38, 0.17, 31.72], [-1.38, 3.62, 30.45], [-2.89, 4.44, 29.12], [-15.18, 2.76, 40.99], [-1.37, 1.9, 38.74], [-15.19, 1.04, 37.48], [-15.18, 2.78, 36.2], [-1.36, 1.92, 33.94], [-15.16, 2.79, 31.7], [-15.18, 1.04, 30.47], [-1.38, 1.87, 29.25], [-4.44, 0.16, 40.99], [-5.97, 4.5, 38.74], [-4.43, 3.64, 37.48], [-4.44, 0.18, 36.2], [-5.96, 4.52, 33.94], [-4.44, 0.16, 31.68], [-4.44, 3.64, 30.35], [-5.99, 4.49, 29.03], [-2.9, 2.76, 40.99], [-4.44, 1.9, 38.74], [-2.9, 1.04, 37.48], [-2.9, 2.78, 36.2], [-4.43, 1.92, 33.94], [-2.91, 2.77, 31.7], [-2.93, 1.0, 30.42], [-4.48, 1.87, 29.14], [-7.51, 0.16, 40.99], [-9.04, 4.5, 38.74], [-7.5, 3.64, 37.48], [-7.51, 0.18, 36.2], [-9.03, 4.52, 33.94], [-7.51, 0.17, 31.7], [-7.46, 3.6, 30.43], [-8.97, 4.42, 29.22], [-5.97, 2.76, 40.99], [-7.51, 1.9, 38.74], [-5.97, 1.04, 37.48], [-5.97, 2.78, 36.2], [-7.51, 1.92, 33.94], [-5.95, 2.77, 31.68], [-5.98, 1.02, 30.4], [-7.47, 1.89, 29.14], [-10.58, 0.16, 40.99], [-12.11, 4.5, 38.74], [-10.57, 3.64, 37.48], [-10.58, 0.18, 36.2], [-12.11, 4.52, 33.94], [-10.6, 0.16, 31.65], [-10.59, 3.62, 30.38], [-12.15, 4.44, 28.96], [-9.04, 2.76, 40.99], [-10.58, 1.9, 38.74], [-9.04, 1.04, 37.48], [-9.04, 2.78, 36.2], [-10.58, 1.92, 33.94], [-9.05, 2.76, 31.71], [-9.01, 1.01, 30.42], [-10.53, 1.87, 29.14], [-12.11, 2.76, 40.99], [-13.65, 1.9, 38.74], [-12.12, 1.04, 37.48], [-12.11, 2.78, 36.2], [-13.65, 1.92, 33.94], [-12.11, 2.76, 31.63], [-12.14, 1.03, 30.27], [-13.78, 1.93, 29.12]], "largest_force_eV_per_A": 0.054}, "notes_on_the_results": {"warnings": ["HfZrO₄'s bare levels, and so the dipole, are those of its partly filled plane, and may be far from a real surface's. So may the line-up, where the crystals hardly bond."]}, "run_times": ["structure search with the learned potential PET-MAD and D3 (224 atoms): 668 s on 16 vCPUs (AMD EPYC).", "r²SCAN+rVV10 potentials and edges of a bulk crystal in our DFT code (12 atoms): 6 s on 16 vCPUs (AMD EPYC).", "HSE06 band edges of a bulk crystal in our DFT code (12 atoms): 9 s on 16 vCPUs (AMD EPYC).", "r²SCAN+rVV10 relaxation of a slab in our DFT code, 7 runs (80 to 224 atoms): 66 to 1,993 s each on 16 vCPUs (AMD EPYC).", "r²SCAN+rVV10 single point of a slab in our DFT code, 7 runs (80 to 224 atoms): 25 to 535 s each on 16 vCPUs (AMD EPYC, Intel Xeon)."]}